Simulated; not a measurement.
{"formula": "V2W7", "space_group": "P-3m1", "property": "Bader charges", "method": {"name": "r²SCAN, with Bader's analysis of the density", "program": "our DFT code", "known_error": "In our tests on over 100 crystals, our DFT code's and VASP's mean charges of an element differed by 0.01 e in the median, and by about 0.3 e at most, in perchlorates, where our DFT code's match a calculation with all the electrons."}, "notes": ["Sites are numbered by element in the order of the structure's list, and are given only where an element's atoms differ by 0.05 e or more.", "A Bader charge is not an oxidation state: in a salt it's usually smaller, and in an alloy it also counts how the atoms share the space.", "Our own script averages the atoms' charges, and gives any maximum of the density on a bond between two like atoms of a non-metal or metalloid to those atoms.", "Electrons between the atoms, as in an electride, count as an atom's unless the density has a maximum there.", "The values leave out spin–orbit coupling."], "structure": {"cell": {"a": 4.425, "c": 8.123}, "sites": [["V", "2d", "1/3", "2/3", 0.2214], ["W", "1a", 0, 0, 0], ["W", "2c", 0, 0, 0.332], ["W", "2d", "1/3", "2/3", 0.5565], ["W", "2d", "1/3", "2/3", 0.8887]], "relaxed_in": "r²SCAN", "starting_structure": "a guess, made by putting other elements into another crystal's structure, and relaxing or resizing it with learned potentials"}, "values": {"mean_charges_e": {"V": 0.88, "W": -0.25}, "charges_of_unlike_sites_e": {"W1": -0.27, "W2": -0.24, "W3": -0.21, "W4": -0.3}, "mean_basin_volumes_Å3": {"V": 10.0, "W": 16.8}}, "ground_state": {"method": "r²SCAN", "program": "our DFT code", "energy_above_hull_meV_per_atom": 0, "magnetic_order": "none"}, "run_times": {"this_property": ["Our DFT code, r²SCAN single point with Bader charges (9 atoms, 726 k-points): 40 s on 4 vCPUs (AMD EPYC)."]}}